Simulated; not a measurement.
{"material": "P4₂/mnm MnF₂(110) on P-4m2 InGaSb₂(100) [zincblende (110)]", "family": "junctions of semiconductors and insulators", "design": {"substrate": "InGaSb2", "film": "MnF2", "fit": 1}, "method": "One abrupt interface between two stoichiometric slabs in vacuum, at 0 K, with the film strained to the substrate. Indices are on the axes of each space group's standard setting. Each crystal was relaxed beforehand in r²SCAN+rVV10 in VASP. The learned potential PET-MAD ranked its faces and endings, and with D3 chose the arrangement, and but for magnetic metals and some other magnets set the film's thinning and inner displacements and each slab's far face, which DFT holds as they are. r²SCAN+rVV10 in our DFT code (PAW, 480 eV, dipole correction) relaxed up to 6 Å on each side of the interface, and the same atoms of each slab alone, for up to three pairs of endings. The values are those of the pair with the highest work of separation less the cost of its two cuts, which is the potential's less what the bare slabs gain in DFT. Band edges are those of the unstrained bulk crystals in HSE06, plus any spin–orbit shift, lined up by the atoms' potentials in each slab's middle, and followed to the interface along any field there. The spin–orbit shifts of InGaSb₂ are HSE06's own, on that build. They're how far the whole zone's edges move, against the mean potential, when the coupling is turned on.", "check_against_measurements": {"summary": "The valence offsets were compared with published measurements on 103 pairs, whatever face was measured, and the conduction offsets on 40, many of them derived from measured gaps. They were 0.91 and 0.93 eV off (root mean square). Half of the valence offsets were within 0.38 eV, but 19 missed by over 1 eV, and the worst by 3.9 eV. Sorted afterwards, those with a face that is said to be made neutral by a partly filled plane, or with a warning of a field, did no better than predicting no change, and those with a gap of over 6 eV were about 1.2 eV off. The work and the dipole are unchecked. About a fifth of the library was added after this comparison: most of its magnets, ordered alloys and semimetals, every crystal of over 24 atoms, and those with Pr, Nd or a noble gas.", "properties": {"valence offset": {"bar": "missed, with a mean error in a change of 0.92 eV, against a bar of 0.35 and 1.76 for predicting no change", "least_change_taken_as_resolved": "0.95 eV"}, "conduction offset": {"bar": "missed, with a mean error in a change of 0.70 eV, against a bar of 0.35 and 1.42 for predicting no change", "least_change_taken_as_resolved": "0.95 eV"}}}, "warnings": ["HSE06 can miss a magnet's gap by over 1 eV. It makes those of iron(III)'s and chromium(III)'s oxides too wide, and those of manganese(II)'s compounds too narrow.", "Under this face, InGaSb₂'s ordered cell has planes with unlike shares of In and Ga, where a random alloy's are alike. So its bare levels and the values belong to this ordering and ending, and needn't be the alloy's.", "InGaSb₂ is a small ordered cell, which stands for a crystal whose mixed atoms are usually disordered. Its gap and band edges may differ from a random one's by a few tenths of an eV.", "Nothing tests how far the two crystals would react in time, or whether this interface could be grown. Other faces, endings or oxygen contents can give very different values."], "caution": "Some of these results are doubtful; see the notes after them.", "substrate": {"formula": "InGaSb2", "space_group": "P-4m2", "lattice_lengths_A": [4.445, 4.445, 6.388], "face": "(100)", "cells_in_the_ending": 1, "outer_planes_before_relaxing": "GaSb, InSb at 2.2 Å", "on_the_relaxed_bare_face": "each element's outermost atom lies at a depth of 0.0 Å for Sb, 0.9 Å for Ga and 2.4 Å for In", "hse06_gap_eV": 0.08, "r2scan_rvv10_gap_without_spin_orbit_coupling_eV": 0.06, "spin_orbit_coupling_included": true, "bare_ionisation_energy_eV": 4.56, "bare_electron_affinity_eV": 4.48}, "film": {"formula": "MnF2", "space_group": "P4_2/mnm", "lattice_lengths_A": [4.835, 4.835, 3.29], "face": "(110)", "cells_in_the_ending": 1, "outer_planes_before_relaxing": "F, Mn₂F₂ at 1.3 Å, F at 2.7 Å", "on_the_relaxed_bare_face": "each element's outermost atom lies at a depth of 0.0 Å for F and 1.2 Å for Mn", "space_group_note": "The group is that without the spins. The cell was relaxed in a magnetic order of lower symmetry.", "note": "The lattice lengths are the unstrained crystal's, and the bare levels the strained film's.", "hse06_gap_eV": 4.81, "r2scan_rvv10_gap_without_spin_orbit_coupling_eV": 2.88, "spin_orbit_coupling_included": false, "bare_ionisation_energy_eV": 7.9, "bare_electron_affinity_eV": 3.09}, "fit": "4 cells of MnF₂(110) on 3 of InGaSb₂(100), with [001] along [001], in 85.2 Å² and 204 atoms; the film is strained by −2.5% and −2.9% in the plane and +3.0% along its normal", "values": {"valence_offset_eV": -2.49, "conduction_offset_eV": 2.23, "work_of_separation_J_per_m2": 0.43, "shortest_distance_across_A": 2.0, "interface_dipole_eV": 0.84, "alignment": "straddling (type I), with the lower conduction edge in InGaSb₂ and the higher valence edge in InGaSb₂"}, "standard_errors": {}, "definitions": {"valence_offset_eV": "The film's valence edge less the substrate's.", "conduction_offset_eV": "The film's conduction edge less the substrate's.", "work_of_separation_J_per_m2": "The energy to part the interface into two relaxed slabs, with the film still strained.", "shortest_distance_across_A": "The shortest distance between an atom of the substrate and one of the film.", "interface_dipole_eV": "How far joining raises the film's levels against the substrate's, from where a common vacuum level puts them."}, "search": ["the learned potential PET-MAD, with D3's dispersion, relaxed 32 placings of 2 pairs of endings, and has a work of separation of 0.50 J/m² for this one", "InGaSb₂ ends, before relaxing and in one cell of its face, in GaSb, InSb at 2.2 Å", "MnF₂ ends, before relaxing and in one cell of its face, in F, Mn₂F₂ at 1.3 Å, F at 2.7 Å", "InGaSb₂'s indices are on its ordered cell's axes, and its (100) is the (110) face of its parent zincblende", "the potential has no spin, and was given Zn in place of Mn", "in the search, magnetic MnF₂ kept its bulk's structure throughout"], "other_endings": ["in the same DFT with InGaSb₂ ending in InSb, GaSb at 2.2 Å, which ranks 0.12 J/m² behind: valence offset −2.89 eV, conduction offset +1.84 eV, dipole +0.60 eV and work of separation 0.32 J/m², with a bare ionisation energy of 4.41 eV for InGaSb₂ and F–In nearest across (its joined cell's furthest atom, of In, moved 0.88 Å)"], "bonding": "shortest distance across 2.00 Å (F–Ga, the film's atom first); contacts within 1.17 times their covalent radii and 0.7 Å of both atoms' shortest: F–Ga 1.2 per nm² at 2.00 Å, Mn–Sb 3.5 per nm² at 3.07–3.14 Å", "magnetism": ["bulk MnF₂ is antiferromagnetic, with 4.6 µB on Mn, which came lowest from 7 collinear starts in VASP's r²SCAN before it was relaxed, by 15 meV for each magnetic atom; longer and non-collinear orders weren't tried, and the real crystal's may differ", "in our DFT code's spheres, which differ from VASP's, its magnetic atoms nearest the interface have 4.1 to 4.2 µB on Mn, against 4.1 µB on Mn at the bare face; inside the slab they have 4.1 to 4.2 µB on Mn", "MnF₂'s cells are counted as magnetic ones, and its slab's moments needn't cancel", "with spins started as in the bulk, the joined cell has 0.0 µB, and its parts 0.0"], "moments_of_the_structures_atoms_bohr_magnetons": [-0.0, 0.0, 0.0, 0.0, -0.0, 0.0, 0.0, -0.0, -0.0, 0.0, 0.0, -0.0, -0.0, 0.0, 0.0, -0.0, -0.0, -0.0, 0.0, 0.0, 0.0, 0.0, 0.0, 0.0, 0.0, 0.0, 0.0, 0.0, 0.0, 0.0, 0.0, 0.0, 0.0, 0.0, -0.0, 0.0, 0.0, 0.0, 0.0, 0.0, 0.0, 0.0, 0.0, 0.0, 0.0, 0.0, 0.0, 0.0, 0.0, 0.0, 0.0, 0.0, 0.0, 0.0, 0.0, 0.0, 0.0, 0.0, -0.0, -0.0, -0.09, 4.15, -4.13, 0.03, 0.03, -0.03, -0.03, 4.18, -4.13, 0.03, 0.03, -0.04, -0.04, 4.18, -4.13, 0.03, 0.03, -0.04, -0.04, 4.18, -4.13, 0.03, 0.03, -0.04, -0.04, 4.15, -4.11, 0.03, 0.04, -0.01, -0.04, 4.07, -4.11, 0.03, 0.04, -0.05, -0.09, 4.15, -4.13, 0.03, 0.03, -0.03, -0.03, 4.18, -4.13, 0.03, 0.03, -0.04, -0.04, 4.18, -4.13, 0.03, 0.03, -0.04, -0.04, 4.18, -4.13, 0.03, 0.03, -0.04, -0.03, 4.18, -4.15, 0.03, 0.03, -0.02, -0.03, 4.09, -4.21, 0.04, 0.03, -0.06, -0.09, 4.15, -4.13, 0.03, 0.03, -0.03, -0.03, 4.18, -4.13, 0.03, 0.03, -0.04, -0.04, 4.18, -4.13, 0.03, 0.03, -0.04, -0.04, 4.18, -4.13, 0.03, 0.03, -0.03, -0.04, 4.16, -4.12, 0.02, 0.04, -0.03, -0.04, 4.17, -4.15, 0.02, 0.03, -0.08, -0.09, 4.15, -4.13, 0.03, 0.03, -0.03, -0.03, 4.18, -4.13, 0.03, 0.03, -0.04, -0.04, 4.18, -4.13, 0.03, 0.03, -0.04, -0.04, 4.18, -4.13, 0.03, 0.03, -0.04, -0.04, 4.18, -4.15, 0.03, 0.03, -0.04, -0.03, 4.21, -4.17, 0.04, 0.03, -0.03], "structure": {"cell_A": [[0.0, 6.388, 0.0], [-13.334, 0.0, 0.0], [0.0, 0.0, 56.0]], "symbols": "In Sb Ga Sb In Sb Ga Sb In Sb Ga Sb In Sb Ga Sb In Sb Ga Sb In Sb Ga Sb In Sb Ga Sb In Sb Ga Sb In Sb Ga Sb In Sb Ga Sb In Sb Ga Sb In Sb Ga Sb In Sb Ga Sb In Sb Ga Sb In Sb Ga Sb F Mn Mn F F F F Mn Mn F F F F Mn Mn F F F F Mn Mn F F F F Mn Mn F F F F Mn Mn F F F F Mn Mn F F F F Mn Mn F F F F Mn Mn F F F F Mn Mn F F F F Mn Mn F F F F Mn Mn F F F F Mn Mn F F F F Mn Mn F F F F Mn Mn F F F F Mn Mn F F F F Mn Mn F F F F Mn Mn F F F F Mn Mn F F F F Mn Mn F F F F Mn Mn F F F F Mn Mn F F F F Mn Mn F F F F Mn Mn F F F", "substrate_atoms": 60, "positions_from_the_learned_potential_A": [[-8.9, 5.94, 7.54], [-6.67, 4.46, 6.79], [-6.66, 3.25, 9.18], [-8.89, 1.75, 9.24], [-8.89, 0.0, 11.45], [-6.67, 4.68, 11.45], [-6.67, 3.19, 13.68], [-8.89, 1.71, 13.68], [-8.89, 0.0, 15.9], [-6.67, 4.68, 15.9], [-6.67, 3.19, 18.12], [-8.89, 1.71, 18.12], [-8.89, 0.0, 20.34], [-6.67, 4.68, 20.34], [-6.62, 3.12, 22.48], [-8.9, 1.71, 22.61], [-8.91, 6.15, 24.68], [-6.55, 4.73, 24.59], [-6.6, 2.85, 26.34], [-8.92, 1.67, 26.7], [-4.45, 5.94, 7.54], [-2.23, 4.46, 6.79], [-2.22, 3.25, 9.18], [-4.44, 1.75, 9.24], [-4.44, 0.0, 11.45], [-2.22, 4.68, 11.45], [-2.22, 3.19, 13.68], [-4.44, 1.71, 13.68], [-4.44, 0.0, 15.9], [-2.22, 4.68, 15.9], [-2.22, 3.19, 18.12], [-4.44, 1.71, 18.12], [-4.44, 0.0, 20.34], [-2.22, 4.68, 20.34], [-2.23, 3.25, 22.61], [-4.4, 1.67, 22.61], [-4.38, 0.12, 24.97], [-2.24, 4.68, 24.91], [-2.25, 2.99, 27.04], [-4.62, 1.58, 27.39], [-0.01, 5.94, 7.54], [-11.12, 4.46, 6.79], [-11.11, 3.25, 9.18], [-13.33, 1.75, 9.24], [0.0, 0.0, 11.45], [-11.11, 4.68, 11.45], [-11.11, 3.19, 13.68], [0.0, 1.71, 13.68], [0.0, 0.0, 15.9], [-11.11, 4.68, 15.9], [-11.11, 3.19, 18.12], [0.0, 1.71, 18.12], [0.0, 0.0, 20.34], [-11.11, 4.68, 20.34], [-11.18, 3.13, 22.48], [-0.06, 1.67, 22.61], [-0.1, 0.12, 24.97], [-11.26, 4.74, 24.59], [-11.24, 2.86, 26.35], [-13.21, 1.58, 27.4], [-5.59, 4.12, 49.21], [-2.26, 4.12, 47.83], [-5.59, 5.72, 47.83], [-3.57, 5.72, 47.83], [-0.95, 5.72, 47.83], [-5.59, 4.12, 46.45], [-2.26, 4.12, 45.69], [-5.59, 4.12, 44.31], [-2.26, 5.72, 44.31], [-0.23, 5.72, 44.31], [-4.29, 5.72, 44.31], [-2.26, 4.12, 42.92], [-5.59, 4.12, 42.17], [-2.26, 4.12, 40.78], [-5.59, 5.72, 40.78], [-3.57, 5.72, 40.78], [-0.95, 5.72, 40.78], [-5.59, 4.12, 39.4], [-2.26, 4.12, 38.64], [-5.59, 4.12, 37.26], [-2.26, 5.72, 37.26], [-0.23, 5.72, 37.26], [-4.29, 5.72, 37.26], [-2.26, 4.12, 35.88], [-5.59, 4.12, 35.12], [-2.26, 4.12, 33.74], [-5.59, 5.72, 33.74], [-3.57, 5.72, 33.74], [-0.95, 5.72, 33.74], [-5.59, 4.12, 32.36], [-2.26, 4.12, 31.6], [-5.59, 4.12, 30.22], [-2.26, 5.72, 30.22], [-0.23, 5.72, 30.22], [-4.29, 5.72, 30.22], [-2.26, 4.12, 28.84], [-12.26, 4.12, 49.21], [-8.93, 4.12, 47.83], [-12.26, 5.72, 47.83], [-10.24, 5.72, 47.83], [-7.62, 5.72, 47.83], [-12.26, 4.12, 46.45], [-8.93, 4.12, 45.69], [-12.26, 4.12, 44.31], [-8.93, 5.72, 44.31], [-6.9, 5.72, 44.31], [-10.95, 5.72, 44.31], [-8.93, 4.12, 42.92], [-12.26, 4.12, 42.17], [-8.93, 4.12, 40.78], [-12.26, 5.72, 40.78], [-10.24, 5.72, 40.78], [-7.62, 5.72, 40.78], [-12.26, 4.12, 39.4], [-8.93, 4.12, 38.64], [-12.26, 4.12, 37.26], [-8.93, 5.72, 37.26], [-6.9, 5.72, 37.26], [-10.95, 5.72, 37.26], [-8.93, 4.12, 35.88], [-12.26, 4.12, 35.12], [-8.93, 4.12, 33.74], [-12.26, 5.72, 33.74], [-10.24, 5.72, 33.74], [-7.62, 5.72, 33.74], [-12.26, 4.12, 32.36], [-8.93, 4.12, 31.6], [-12.26, 4.12, 30.22], [-8.93, 5.72, 30.22], [-6.9, 5.72, 30.22], [-10.95, 5.72, 30.22], [-8.93, 4.12, 28.84], [-5.59, 0.93, 49.21], [-2.26, 0.93, 47.83], [-5.59, 2.53, 47.83], [-3.57, 2.53, 47.83], [-0.95, 2.53, 47.83], [-5.59, 0.93, 46.45], [-2.26, 0.93, 45.69], [-5.59, 0.93, 44.31], [-2.26, 2.53, 44.31], [-0.23, 2.53, 44.31], [-4.29, 2.53, 44.31], [-2.26, 0.93, 42.92], [-5.59, 0.93, 42.17], [-2.26, 0.93, 40.78], [-5.59, 2.53, 40.78], [-3.57, 2.53, 40.78], [-0.95, 2.53, 40.78], [-5.59, 0.93, 39.4], [-2.26, 0.93, 38.64], [-5.59, 0.93, 37.26], [-2.26, 2.53, 37.26], [-0.23, 2.53, 37.26], [-4.29, 2.53, 37.26], [-2.26, 0.93, 35.88], [-5.59, 0.93, 35.12], [-2.26, 0.93, 33.74], [-5.59, 2.53, 33.74], [-3.57, 2.53, 33.74], [-0.95, 2.53, 33.74], [-5.59, 0.93, 32.36], [-2.26, 0.93, 31.6], [-5.59, 0.93, 30.22], [-2.26, 2.53, 30.22], [-0.23, 2.53, 30.22], [-4.29, 2.53, 30.22], [-2.26, 0.93, 28.84], [-12.26, 0.93, 49.21], [-8.93, 0.93, 47.83], [-12.26, 2.53, 47.83], [-10.24, 2.53, 47.83], [-7.62, 2.53, 47.83], [-12.26, 0.93, 46.45], [-8.93, 0.93, 45.69], [-12.26, 0.93, 44.31], [-8.93, 2.53, 44.31], [-6.9, 2.53, 44.31], [-10.95, 2.53, 44.31], [-8.93, 0.93, 42.92], [-12.26, 0.93, 42.17], [-8.93, 0.93, 40.78], [-12.26, 2.53, 40.78], [-10.24, 2.53, 40.78], [-7.62, 2.53, 40.78], [-12.26, 0.93, 39.4], [-8.93, 0.93, 38.64], [-12.26, 0.93, 37.26], [-8.93, 2.53, 37.26], [-6.9, 2.53, 37.26], [-10.95, 2.53, 37.26], [-8.93, 0.93, 35.88], [-12.26, 0.93, 35.12], [-8.93, 0.93, 33.74], [-12.26, 2.53, 33.74], [-10.24, 2.53, 33.74], [-7.62, 2.53, 33.74], [-12.26, 0.93, 32.36], [-8.93, 0.93, 31.6], [-12.26, 0.93, 30.22], [-8.93, 2.53, 30.22], [-6.9, 2.53, 30.22], [-10.95, 2.53, 30.22], [-8.93, 0.93, 28.84]], "relaxed_positions_A": [[-8.9, 5.94, 7.54], [-6.67, 4.46, 6.79], [-6.66, 3.25, 9.18], [-8.89, 1.75, 9.24], [-8.89, 0.0, 11.45], [-6.67, 4.68, 11.45], [-6.67, 3.19, 13.68], [-8.89, 1.71, 13.68], [-8.89, 0.0, 15.9], [-6.67, 4.68, 15.9], [-6.67, 3.19, 18.12], [-8.89, 1.71, 18.12], [-8.89, 0.0, 20.34], [-6.67, 4.68, 20.34], [-6.63, 3.12, 22.47], [-8.9, 1.72, 22.55], [-8.88, 6.39, 24.76], [-6.62, 4.79, 24.53], [-6.64, 2.86, 26.24], [-8.71, 1.55, 27.09], [-4.45, 5.94, 7.54], [-2.23, 4.46, 6.79], [-2.22, 3.25, 9.18], [-4.44, 1.75, 9.24], [-4.44, 0.0, 11.45], [-2.22, 4.68, 11.45], [-2.22, 3.19, 13.68], [-4.44, 1.71, 13.68], [-4.44, 0.0, 15.9], [-2.22, 4.68, 15.9], [-2.22, 3.19, 18.12], [-4.44, 1.71, 18.12], [-4.44, 0.0, 20.34], [-2.22, 4.68, 20.34], [-2.18, 3.24, 22.6], [-4.37, 1.7, 22.59], [-4.37, 0.02, 24.86], [-2.18, 4.65, 24.9], [-2.24, 2.83, 26.91], [-4.63, 1.55, 27.22], [-0.01, 5.94, 7.54], [-11.12, 4.46, 6.79], [-11.11, 3.25, 9.18], [-13.33, 1.75, 9.24], [0.0, 0.0, 11.45], [-11.11, 4.68, 11.45], [-11.11, 3.19, 13.68], [0.0, 1.71, 13.68], [0.0, 0.0, 15.9], [-11.11, 4.68, 15.9], [-11.11, 3.19, 18.12], [0.0, 1.71, 18.12], [0.0, 0.0, 20.34], [-11.11, 4.68, 20.34], [-11.14, 3.19, 22.54], [-0.0, 1.66, 22.64], [0.03, 0.05, 24.99], [-11.1, 4.71, 24.74], [-10.95, 2.85, 26.61], [-13.18, 1.6, 27.36], [-5.87, 3.81, 49.06], [-2.53, 3.81, 47.68], [-5.87, 5.4, 47.68], [-3.84, 5.4, 47.68], [-1.23, 5.4, 47.68], [-5.87, 3.81, 46.3], [-2.53, 3.81, 45.54], [-5.87, 3.81, 44.16], [-2.53, 5.4, 44.16], [-0.51, 5.4, 44.16], [-4.56, 5.4, 44.16], [-2.53, 3.81, 42.77], [-5.87, 3.81, 42.01], [-2.53, 3.81, 40.63], [-5.87, 5.4, 40.63], [-3.84, 5.4, 40.63], [-1.23, 5.4, 40.63], [-5.87, 3.81, 39.25], [-2.53, 3.81, 38.49], [-5.87, 3.81, 37.11], [-2.53, 5.4, 37.11], [-0.51, 5.4, 37.11], [-4.56, 5.4, 37.11], [-2.53, 3.81, 35.73], [-5.87, 3.81, 34.97], [-2.47, 3.81, 33.62], [-5.91, 5.42, 33.62], [-3.9, 5.33, 33.58], [-1.28, 5.46, 33.84], [-6.09, 3.84, 32.25], [-2.53, 3.89, 31.5], [-6.08, 3.87, 30.25], [-2.51, 5.38, 30.04], [-0.41, 5.33, 29.83], [-4.66, 5.33, 29.98], [-2.45, 3.71, 28.7], [-12.53, 3.81, 49.06], [-9.2, 3.81, 47.68], [-12.53, 5.4, 47.68], [-10.51, 5.4, 47.68], [-7.89, 5.4, 47.68], [-12.53, 3.81, 46.3], [-9.2, 3.81, 45.54], [-12.53, 3.81, 44.16], [-9.2, 5.4, 44.16], [-7.17, 5.4, 44.16], [-11.23, 5.4, 44.16], [-9.2, 3.81, 42.77], [-12.53, 3.81, 42.01], [-9.2, 3.81, 40.63], [-12.53, 5.4, 40.63], [-10.51, 5.4, 40.63], [-7.89, 5.4, 40.63], [-12.53, 3.81, 39.25], [-9.2, 3.81, 38.49], [-12.53, 3.81, 37.11], [-9.2, 5.4, 37.11], [-7.17, 5.4, 37.11], [-11.23, 5.4, 37.11], [-9.2, 3.81, 35.73], [-12.53, 3.81, 34.97], [-9.19, 3.8, 33.58], [-12.58, 5.41, 33.61], [-10.54, 5.37, 33.6], [-7.93, 5.43, 33.68], [-13.09, 3.81, 32.36], [-8.93, 3.77, 31.44], [-12.57, 3.76, 30.37], [-9.41, 5.37, 30.14], [-7.3, 5.46, 29.73], [-11.34, 5.26, 30.96], [-10.18, 3.83, 28.93], [-5.87, 0.61, 49.06], [-2.53, 0.61, 47.68], [-5.87, 2.21, 47.68], [-3.84, 2.21, 47.68], [-1.23, 2.21, 47.68], [-5.87, 0.61, 46.3], [-2.53, 0.61, 45.54], [-5.87, 0.61, 44.16], [-2.53, 2.21, 44.16], [-0.51, 2.21, 44.16], [-4.56, 2.21, 44.16], [-2.53, 0.61, 42.77], [-5.87, 0.61, 42.01], [-2.53, 0.61, 40.63], [-5.87, 2.21, 40.63], [-3.84, 2.21, 40.63], [-1.23, 2.21, 40.63], [-5.87, 0.61, 39.25], [-2.53, 0.61, 38.49], [-5.87, 0.61, 37.11], [-2.53, 2.21, 37.11], [-0.51, 2.21, 37.11], [-4.56, 2.21, 37.11], [-2.53, 0.61, 35.73], [-5.87, 0.61, 34.97], [-2.66, 0.59, 33.66], [-5.9, 2.19, 33.57], [-3.89, 2.26, 33.46], [-1.31, 2.14, 33.78], [-5.94, 0.57, 32.1], [-2.62, 0.47, 31.57], [-5.86, 0.66, 29.97], [-2.59, 2.16, 30.33], [-0.55, 2.17, 30.35], [-4.66, 2.35, 30.38], [-2.47, 0.66, 28.94], [-12.53, 0.61, 49.06], [-9.2, 0.61, 47.68], [-12.53, 2.21, 47.68], [-10.51, 2.21, 47.68], [-7.89, 2.21, 47.68], [-12.53, 0.61, 46.3], [-9.2, 0.61, 45.54], [-12.53, 0.61, 44.16], [-9.2, 2.21, 44.16], [-7.17, 2.21, 44.16], [-11.23, 2.21, 44.16], [-9.2, 0.61, 42.77], [-12.53, 0.61, 42.01], [-9.2, 0.61, 40.63], [-12.53, 2.21, 40.63], [-10.51, 2.21, 40.63], [-7.89, 2.21, 40.63], [-12.53, 0.61, 39.25], [-9.2, 0.61, 38.49], [-12.53, 0.61, 37.11], [-9.2, 2.21, 37.11], [-7.17, 2.21, 37.11], [-11.23, 2.21, 37.11], [-9.2, 0.61, 35.73], [-12.53, 0.61, 34.97], [-9.28, 0.62, 33.6], [-12.6, 2.19, 33.6], [-10.56, 2.24, 33.57], [-7.92, 2.18, 33.68], [-12.84, 0.59, 32.26], [-9.03, 0.61, 31.46], [-12.44, 0.58, 30.17], [-9.38, 2.17, 30.03], [-7.25, 2.22, 29.93], [-11.28, 2.28, 30.87], [-10.54, 0.5, 29.21]], "largest_force_eV_per_A": 0.077}, "notes_on_the_results": {"warnings": ["Spin–orbit coupling may close or invert InGaSb₂'s gap, so its edges may be out by a few tenths of an eV.", "The joined cell has rearranged, moving an atom of F in MnF₂ by 1.4 Å, and another search could end elsewhere.", "The comparison with measurements had no search of the whole zone, and took every spin–orbit shift from r²SCAN, so it doesn't test how the edges of InGaSb₂ are found here."]}, "run_times": ["structure search with the learned potential PET-MAD and D3 (204 atoms): 287 s on 16 vCPUs (AMD EPYC).", "r²SCAN+rVV10 potentials and edges of a bulk crystal in our DFT code, 2 runs (4 to 6 atoms): 4 to 6 s each on 16 vCPUs (AMD EPYC).", "HSE06 band edges of a bulk crystal in our DFT code, 2 runs (4 to 6 atoms): 6 to 20 s each on 16 vCPUs (AMD EPYC, Intel Xeon).", "r²SCAN+rVV10 relaxation of a slab in our DFT code (204 atoms): 4,217 s on 60 vCPUs (AMD EPYC).", "r²SCAN+rVV10 relaxation of a slab in our DFT code, 4 runs (204 atoms): 2,728 to 3,985 s each on 60 vCPUs (AMD EPYC).", "r²SCAN+rVV10 single point of a slab in our DFT code, 2 runs (204 atoms): 501 to 505 s each on 60 vCPUs (AMD EPYC).", "r²SCAN+rVV10 relaxation of a slab in our DFT code, 3 runs (60 to 144 atoms): 103 to 527 s each on 16 vCPUs (AMD EPYC, Intel Xeon).", "r²SCAN+rVV10 single point of a slab in our DFT code, 3 runs (60 to 144 atoms): 45 to 104 s each on 16 vCPUs (AMD EPYC).", "HSE06 band edges of InGaSb₂, at listed points and over the zone, in our DFT code (4 atoms): 8 s on 16 vCPUs (AMD EPYC).", "HSE06 band edges of InGaSb₂ over the zone, without and with spin–orbit coupling, each started from r²SCAN, in our DFT code (4 atoms): 70 s on 16 vCPUs (Intel Xeon).", "HSE06 band edges of MnF₂, at listed points and over the zone, in our DFT code (6 atoms): 16 s on 16 vCPUs (Intel Xeon)."]}